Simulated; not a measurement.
{"formula": "Ba3AsAt2", "space_group": "C2/m", "property": "relaxed structure and formation energy", "method": {"name": "r²SCAN+rVV10", "program": "our DFT code", "known_error": "On compounds with a large volume per atom in our tests, it missed measured formation enthalpies by 0.06 eV per atom and volumes by 1.7% on average."}, "notes": ["A learned potential took the relaxation's first steps, and DFT finished it. No distortion of lower symmetry was looked for, except any that an order of spins or orbitals brings, so the crystal may be unstable against one.", "The values with spin–orbit coupling rest on a further run, with no atom moved. All the others leave it out. In our tests on six compounds, our DFT code and VASP differed by 0.01 eV per atom on average in the coupling's effect on the formation energy.", "The hull is built from a list of measured and predicted phases of these elements, in the same method. Most of those were relaxed by a learned potential and then loosely by DFT, which in a few left the potential's cell as it was.", "The states at the Fermi level are averaged over about 0.1 eV.", "A label such as Ba1 counts that element's sites, in the structure's order.", "Our list of phases has no other structure of this formula, so none was compared.", "Nearly all the compounds of At from which the hull is built are copies of like elements' compounds, so a missing competing phase is likelier than usual.", "Spin–orbit coupling, left out unless a result names it, is strong in At. In our r²SCAN tests it raised four astatides' formation energies by 0.2 eV per At atom, lowered KAtF₄'s by as much, and narrowed the astatides' gaps by up to 0.9 eV.", "Astatine has no stable isotope, so this crystal is radioactive."], "structure": {"cell": {"a": 8.499, "b": 14.657, "c": 8.722, "beta": 108.78}, "sites": [["Ba", "4i", 0.2924, 0, 0.7902], ["Ba", "8j", 0.2454, 0.3189, 0.7817], ["As", "4g", 0, 0.3314, 0], ["At", "2a", 0, 0, 0], ["At", "2d", 0, 0.5, 0.5], ["At", "4h", 0, 0.1549, 0.5]], "relaxed_in": "r²SCAN+rVV10", "before_relaxation": {"source": "a guess, made by putting other elements into another crystal's structure, with its cell estimated from like compounds, by learned potentials and a fit to DFT's volumes", "space_group": "C2/m", "cell": {"a": 8.544, "b": 14.777, "c": 8.743, "beta": 108.8}, "sites": [["Ba", "4i", 0.2953, 0, 0.7934], ["Ba", "8j", 0.2442, 0.3172, 0.7818], ["As", "4g", 0, 0.3307, 0], ["At", "2a", 0, 0, 0], ["At", "2d", 0, 0.5, 0.5], ["At", "4h", 0, 0.149, 0.5]]}}, "values": {"formation_energy_eV_per_atom": -1.57, "energy_above_hull_meV_per_atom": 0, "band_gap_eV": 0.0, "states_at_fermi_level_per_eV_per_atom": 0.48, "unenhanced_sommerfeld_coefficient_mJ_per_K2_per_mol_of_atoms": 1.13, "density_g_per_cm3": 5.86, "volume_Å3_per_atom": 42.86, "magnetic_order": "none", "formation_energy_with_spin_orbit_eV_per_atom": -1.495, "band_gap_with_spin_orbit_eV": 0.0, "states_at_fermi_level_with_spin_orbit_per_eV_per_atom": 0.48, "dimensions_of_bonding": 3, "is_polar": false, "nearest_neighbours_Å": {"Ba–As": 3.24, "Ba–At": 3.52}, "neighbours": {"Ba1": "2 As at 3.24 Å and 4 At (1 at 3.52, 1 at 3.53 and 2 at 3.70 Å) [BaAs₂At₄ octahedron, angles 76 to 99°]", "Ba2": "2 As at 3.24 and 3.25 Å and 4 At at 3.56 to 3.78 Å [BaAs₂At₄ octahedron, angles 79 to 97°]", "As": "6 Ba (4 at 3.24 and 2 at 3.25 Å)", "At1": "6 Ba (2 at 3.53 and 4 at 3.56 Å)", "At2": "6 Ba (2 at 3.52 and 4 at 3.76 Å)", "At3": "6 Ba (2 at 3.59, 2 at 3.70 and 2 at 3.78 Å)"}, "lowest_mixture_of_other_formulas": [{"formula": "Ba2AsAt", "space_group": "R-3m", "share_of_atoms": 0.667, "formation_energy_eV_per_atom": -1.657, "structure_is_by_analogy": true}, {"formula": "BaAt2", "space_group": "Pnma", "share_of_atoms": 0.25, "formation_energy_eV_per_atom": -1.819, "structure_is_by_analogy": true}, {"formula": "Ba", "share_of_atoms": 0.083}], "energy_above_that_mixture_meV_per_atom": -11}, "notes_on_the_results": {"notes": ["The formation energy is relative to bcc Ba, grey As and solid At₂ (a calculated form, as the solid has never been made).", "The relaxed crystal is itself among the listed phases, one built by analogy with a form of Ba₃AsI₂.", "No moments survive from a start with parallel spins."]}, "run_times": {"relaxation_and_ground_state": ["The learned potential PET-MAD, first guess at the structure, which DFT may not use (12 atoms): 12 s on 4 vCPUs (AMD EPYC).", "Our DFT code, r²SCAN+rVV10 single point, 3 runs (12 atoms): from 22 s (80 k-points, light settings) to 46 s (80 k-points, spin-polarised, light settings) on 16 vCPUs (Intel Xeon), summing to 99 s.", "Our DFT code, r²SCAN+rVV10 relaxation, 2 runs (12 atoms): 86 s (192 k-points, 2 steps) and 5.8 min (84 k-points, 14 steps) on 16 vCPUs (Intel Xeon).", "Our DFT code, r²SCAN+rVV10 single point with band energies (12 atoms, 100 k-points, bands at 150 k-points): 1.7 min on 16 vCPUs (Intel Xeon).", "Our DFT code, r²SCAN+rVV10 single point with density of states (12 atoms, 36 k-points, 288-point k-mesh for the density of states): 48 s on 16 vCPUs (Intel Xeon).", "Our DFT code, r²SCAN+rVV10+SOC single point with density of states (12 atoms, 36 k-points, 288-point k-mesh for the density of states): 9.9 min on 16 vCPUs (Intel Xeon).", "Together these used 5.7 vCPU-hours."]}}